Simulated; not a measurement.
{"formula": "BaRhP", "space_group": "Cmce", "property": "plasma frequency and Fermi velocity", "method": {"name": "r²SCAN", "program": "The DFT code and BoltzTraP2 26.3.1", "known_error": "In our tests on 28 metals, its plasma frequencies missed the measured ones by 13% in the median and were mostly too high, most of all in the magnets Fe and FeSn, at 1.7 and 2.6 times the measured."}, "notes": ["BoltzTraP2 interpolated the bands from 310 irreducible k-points. The sums over the Fermi surface are at 300 K, without spin–orbit coupling. The plasma frequency is Drude's, unscreened. All electrons are taken to have one mean free path λ, which isn't calculated. Correlations that make electrons heavier are left out."], "structure": {"cell": {"a": 9.906, "b": 7.727, "c": 7.714}, "sites": [["Ba", "8d", 0.1864, 0, 0], ["Rh", "8f", 0, 0.1243, 0.3757], ["P", "8f", 0, 0.1701, 0.6707]], "relaxed_in": "r²SCAN", "starting_structure": "a guess, made by putting other elements into another crystal's structure, and relaxing or resizing it with learned potentials"}, "values": {"plasma_frequency_eV": 2.29, "rms_fermi_velocity_1e5_m_per_s": 2.45, "resistivity_times_mean_free_path_1e-16_ohm_m2": 26.8, "lowest_plasma_frequency_eV": 1.65, "highest_plasma_frequency_eV": 2.59, "resistivity_times_mean_free_path_along_best_axis_1e-16_ohm_m2": 22.7, "resistivity_times_mean_free_path_along_worst_axis_1e-16_ohm_m2": 41.0}, "ground_state": {"method": "r²SCAN", "program": "dft", "energy_above_hull_meV_per_atom": 0, "magnetic_order": "none"}, "notes_on_the_results": {"notes": ["The plasma frequency is 2.59 eV along b, 2.52 along c and 1.65 along a, with a root mean square of 2.29. On their own k-mesh, these sums have 0.83 states per eV and atom at the Fermi level.", "The resistivity times λ is 22.7 × 10⁻¹⁶ Ω m² along b, 23.0 along c and 41.0 along a, with a harmonic mean of 26.8."]}, "run_times": {"this_property": ["r²SCAN single point with band energies, 5 runs (12 atoms, 150 k-points): from 7 s (bands at 150 k-points) to 21 s (bands at 320 k-points) on 16 vCPUs (AMD EPYC), summing to 73 s.", "BoltzTraP2, band interpolation and Boltzmann transport, 3 runs (12 atoms, 5 bands): from 3 s (48 irreducible k-points) to 3 s (310 irreducible k-points) on 4 vCPUs (AMD EPYC), summing to 9 s.", "Together these used 20 vCPU-minutes."]}}